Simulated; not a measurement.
{"capacitor": "A film of wurtzite AlN (0001), 8 cation planes thick, at the polar bulk's lattice, between O-ended RuO₂(101) electrodes, polarised upwards, with one N vacancy in the outermost layer at the bottom face", "model": "It's a periodic stack at 0 K, which starts as one domain with abrupt, coherent interfaces, though the search may move their outermost anions. One slab of the electrode joins the film's top to the next image's bottom, which shorts the capacitor. The cell's area is 50.0 Å², each plane has 6 of the film's cations, and the electrodes are strained onto it. Unless a change is named, the film starts stoichiometric, in whole bilayers. Polarisation is counted from the flat, layered form's, so it points to the metal-polar face.", "method": "Plane-wave PAW DFT in VASP 6.6.1 at 520 eV, with 3 irreducible k-points, Gaussian smearing of 0.15 eV and no spin. For each face the learned potential PET-MAD proposed structures, from a basin-hopping search of the registry and the outermost atoms' places, at one orientation of the electrode. Where it found several low ones, they were ranked by three DFT steps each, in a film of 6 cation planes whose middle was held as in the bulk. The whole stack's atoms and its third cell vector were then relaxed in r²SCAN+rVV10, with PET-MAD proposing the steps. Every other method is a single point on that structure. In that relaxed stack PET-MAD tried 4 anions to take. After three DFT steps its best starts had 0.00 eV, 0.10 eV and 0.00 eV (from the unrelaxed site) over the one that was relaxed in r²SCAN+rVV10, as a neutral cell. We tried no start in which one of the electrode's own O refills the site. That could be far lower, so the vacancy may be only metastable. The defect repeats every 50 Å² (2.0×10¹⁴ cm⁻²), with its nearest image 5.4 Å away. A defect can trade electrons with the electrodes, and a charged one is then a sheet of charge, which can cost more than a dilute one would. The N goes to N₂ at 0 K, with no zero-point energy or correction of the molecule's binding. Where atoms took each other's sites, the defect is given where it ended. The emptied site is carried with the cation planes beside it. The bands' shifts are those of the electrostatic potential at the cations. A barrier is the distance from the Fermi level to the film's band edge, extrapolated to its outermost cations along the straight line of the electrostatic potential at its middle's atoms, whose slope is the field. In a polar (001) fluorite that line is fitted with a tail from each face, which falls to 31% a plane, so its field is the one that the middle would have without the faces' distortions. r²SCAN+rVV10's edges are those of a crystal that repeats the film's middle, on a Γ-centred mesh and without spin–orbit coupling. A layer's offset is null where it lacks a fifth or more of the bulk's anions.", "known_errors": "These energies have no measured values to be checked against. Faces of nearly the same energy can have very different barriers, and the search can miss a lower one. Between HfO₂, Hf₀.₅Zr₀.₅O₂ and ZrO₂ on one electrode, beyond the usual shift between those films, 30% of the barriers differed by over 0.25 eV (14% of their mean), and the worst by 2.5 eV, which can reverse the change on switching. So such a difference may come from the face that was found, and not from the film or electrode.", "numerical_checks": "The relaxation took 5 DFT points, and left a largest force of 0.025 eV/Å. A single point with spin ended with moments of up to 1.04 µB, on Ru, and an energy 0.155 eV a cell lower.", "doubts": ["Some of these results are doubtful; see the notes after them."], "the_film's_bulk": {"lattice": "stress-free", "atoms_in_its_cell": 4, "that_cell's_r²SCAN+rVV10_edges_A": [3.101, 3.101, 4.968], "angles_deg": [90.0, 90.0, 120.0], "gaps_eV": {"r²SCAN+rVV10": 4.93, "PBEsol": 4.22, "LDA": 4.32, "RPBE": 4.34, "TASK": 6.01, "HSE06": 5.67}, "the_polar_phase's_r²SCAN+rVV10_polarisation_across_the_film_uC_per_cm2": 135.2, "its_PBEsol_optical_permittivity": 4.7}, "the_electrodes": {"crystal": "rutile RuO₂", "face": "O-ended RuO₂(101)", "r²SCAN+rVV10_bulk_a_b_c_A": [4.474, 4.474, 3.113], "principal_strains_to_fit_the_film_percent": [4.0, -1.5], "atomic_planes": 12, "atoms_in_its_first_plane": {"O": 4}}, "energy_to_make_it_eV": {"r²SCAN+rVV10": 1.78, "PBEsol": 1.56, "LDA": 1.87, "RPBE": 1.07, "the_methods_agree_in_sign": "yes", "PBEsol_on_a_finer_k-mesh": 1.55}, "without_the_defect": {"outcome": "It stays polar, with 97% of the bulk's polarisation across its middle.", "r²SCAN+rVV10_barriers_at_the_bottom_and_top_eV": {"for_electrons": [4.13, 2.74], "for_holes": [0.76, 2.15]}, "r²SCAN+rVV10_upward_field_MV_per_cm": -8.0}, "r²SCAN+rVV10_surroundings": {"the_emptied_site": {"height_above_the_bottom_cation_plane_A": -0.53, "its_nearest_atoms_before_A": "Al 1.81; Al 1.88; Al 1.97; Ru 2.18; O 2.38; O 2.50; Al 2.92; N 2.95", "and_after_A": "Al 1.74; O 1.80; Ru 2.02; Al 2.06; Al 2.23; O 2.24; N 2.83; N 2.89"}, "electrons_that_the_electrode's_own_atoms_gain_at_the_bottom_and_top_by_Bader": [1.23, 0.08], "cation_planes_from_the_bottom": {"height_A": [0.0, 2.48, 4.96, 7.44, 9.92, 12.4, 14.88, 17.37], "cations'_offset_above_their_layer's_anions_A": [1.19, 0.57, 0.58, 0.58, 0.58, 0.58, 0.58, 0.58], "that_offset_in_the_bulk_A": [0.59, 0.59, 0.59, 0.59, 0.59, 0.59, 0.59, 0.59], "states_at_the_Fermi_level_per_eV_and_cation": [0.012, 0.00062, 6.5e-05, 1.1e-05, 3.6e-05, 0.00027, 0.0018, 0.015], "cations'_mean_Bader_charge_e": [2.36, 2.4, 2.4, 2.4, 2.4, 2.4, 2.4, 2.37], "that_offset_without_the_defect_A": [1.13, 0.56, 0.56, 0.56, 0.56, 0.56, 0.57, 0.57], "the_defect's_shift_of_the_bands_against_the_Fermi_level_eV": [-0.84, -0.86, -0.69, -0.55, -0.42, -0.29, -0.16, -0.05]}}, "r²SCAN+rVV10_structure": {"formula": "N47Al48O32Ru16", "cell_A": [[0.0, 5.371, 0.0], [-9.302, 0.0, 0.0], [0.187, -0.762, 29.976]], "only_these_atoms_are_printed": "those within 4.5 Å of the defect", "the_emptied_site_x_y_z_A": [-0.1, 3.56, -0.53], "atoms_x_y_z_A": "O -8.91 3.47 -4.51; O -1.15 1.97 -3.38; O -6.75 4.76 -3.37; O -1.98 4.63 -3.34; Ru -2.56 1.01 -2.66; Ru -7.58 0.98 -2.60; Ru -0.60 3.61 -2.49; O -9.05 5.23 -1.98; O -8.42 2.62 -1.72; N -1.69 0.93 -0.60; N -5.93 3.54 -0.57; N -7.42 0.78 -0.46; O -3.16 3.59 -0.27; Al -9.24 0.22 -0.25; Al -7.44 2.57 -0.19; Al -1.58 2.72 -0.16; Al -6.05 5.21 0.18; Al -2.98 5.31 0.21; N -9.22 5.35 1.72; N -7.66 2.68 1.76; N -1.44 2.67 1.80; N -2.94 5.31 2.06; Al -9.20 3.58 2.38; Al -7.68 0.87 2.40; Al -1.41 0.89 2.46; Al -6.14 3.52 2.56; Al -2.96 3.53 2.56"}, "notes_on_the_results": {"doubts": ["In this stack, the bottom electrode's plane 1, counted from the film, rearranged, with atoms 1.1 Å (rms) from its crystal's sites.", "In the capacitor that it's compared with, the bottom electrode's plane 1, counted from the film, rearranged, with atoms 1.2 Å (rms) from its crystal's sites.", "In the capacitor that it's compared with, the bottom face reacted in the search and isn't abrupt, as the electrode took 2 of the film's N in each cell, against 6 of its cations in a plane."]}, "run_times": ["r²SCAN+rVV10 relaxation of the film's bulk crystal in VASP (4 atoms): 126 s on 32 vCPUs (AMD EPYC).", "r²SCAN+rVV10, PBEsol, LDA, RPBE, TASK band edges of the film's bulk crystal in VASP (4 atoms): 22 s on 32 vCPUs (AMD EPYC).", "HSE06 band edges of the film's bulk crystal in VASP (4 atoms): 49 s on 32 vCPUs (AMD EPYC).", "r²SCAN+rVV10 Berry phases and PBEsol optical permittivity of the film's bulk crystal in VASP (4 atoms): 206 s on 32 vCPUs (Intel Xeon).", "r²SCAN+rVV10 relaxation of an electrode's bulk crystal in VASP (6 atoms): 665 s on 16 vCPUs (AMD EPYC).", "r²SCAN+rVV10 relaxation and single points of a molecule in VASP (2 atoms): 178 s on 16 vCPUs (AMD EPYC).", "search for an interface's structure with the learned potential PET-MAD, 2 runs (96 atoms): 323 to 462 s each on 32 vCPUs (AMD EPYC, Intel Xeon).", "first relaxation of a capacitor with the learned potential PET-MAD, 8 runs (120 to 144 atoms): 17 to 25 s each on 8 vCPUs (AMD EPYC, Intel Xeon).", "r²SCAN+rVV10 relaxation of a capacitor in VASP, with steps from PET-MAD, 12 runs (120 to 144 atoms): 629 to 2,674 s each on 32 vCPUs (AMD EPYC, Intel Xeon).", "search for a defect's site with the learned potential PET-MAD, 2 runs (144 atoms): 67 to 79 s each on 32 vCPUs (Intel Xeon).", "r²SCAN+rVV10 single point of a capacitor in VASP, with Bader charges by critic2, 2 runs (143 to 144 atoms): 381 to 632 s each on 32 vCPUs (AMD EPYC, Intel Xeon).", "PBEsol, LDA, RPBE single points of a capacitor in VASP, 2 runs (143 to 144 atoms): 624 to 682 s each on 32 vCPUs (AMD EPYC).", "PBEsol single point of a capacitor in VASP, 2 runs (143 to 144 atoms): 570 to 625 s each on 32 vCPUs (AMD EPYC, Intel Xeon).", "r²SCAN+rVV10 single point of a capacitor with spin in VASP, 2 runs (143 to 144 atoms): 1,769 to 2,084 s each on 32 vCPUs (AMD EPYC).", "tighter r²SCAN+rVV10 single point of a capacitor with spin in VASP (144 atoms): 5,768 s on 32 vCPUs (Intel Xeon).", "TASK single point of a capacitor in VASP (144 atoms): 608 s on 32 vCPUs (AMD EPYC).", "r²SCAN+rVV10 band edges and Berry phase of a crystal that repeats the film's middle in VASP (4 atoms): 44 s on 32 vCPUs (AMD EPYC)."]}